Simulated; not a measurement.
{"formula": "Y4NiCu3", "space_group": "Pm", "property": "plasma frequency and Fermi velocity", "method": {"name": "r²SCAN", "program": "The DFT code and BoltzTraP2 26.3.1", "known_error": "In our tests on 28 metals, its plasma frequencies missed the measured ones by 13% in the median and were mostly too high, most of all in the magnets Fe and FeSn, at 1.7 and 2.6 times the measured."}, "notes": ["BoltzTraP2 interpolated the bands from 2398 irreducible k-points. The sums over the Fermi surface are at 300 K, without spin–orbit coupling. The plasma frequency is Drude's, unscreened. All electrons are taken to have one mean free path λ, which isn't calculated. Correlations that make electrons heavier are left out."], "structure": {"cell": {"a": 5.348, "b": 4.411, "c": 7.155, "beta": 90.21}, "sites": [["Y", "1a", 0, 0, 0], ["Y", "1a", 0.2381, 0, 0.509], ["Y", "1b", 0.5024, 0.5, 0.1323], ["Y", "1b", 0.7275, 0.5, 0.6468], ["Ni", "1a", 0.4893, 0, 0.8545], ["Cu", "1a", 0.7485, 0, 0.3548], ["Cu", "1b", 0.2406, 0.5, 0.7885], ["Cu", "1b", 0.9896, 0.5, 0.2938]], "relaxed_in": "r²SCAN", "starting_structure": "a guess, made by putting other elements into another crystal's structure, and relaxing or resizing it with learned potentials"}, "values": {"plasma_frequency_eV": 2.8, "rms_fermi_velocity_1e5_m_per_s": 3.33, "resistivity_times_mean_free_path_1e-16_ohm_m2": 22.9, "lowest_plasma_frequency_eV": 2.68, "highest_plasma_frequency_eV": 2.87, "resistivity_times_mean_free_path_along_best_axis_1e-16_ohm_m2": 21.1, "resistivity_times_mean_free_path_along_worst_axis_1e-16_ohm_m2": 24.8}, "ground_state": {"method": "r²SCAN", "program": "dft", "energy_above_hull_meV_per_atom": 0, "magnetic_order": "none"}, "notes_on_the_results": {"notes": ["The plasma frequency is 2.87 eV at 20° from [10−1], 2.85 along b and 2.68 at 3° from [101], with a root mean square of 2.80. On their own k-mesh, these sums have 0.57 states per eV and atom at the Fermi level.", "The resistivity times λ is 21.1 × 10⁻¹⁶ Ω m² at 10° from [10−1], 23.2 along b and 24.8 at 27° from [101], with a harmonic mean of 22.9."]}, "run_times": {"this_property": ["r²SCAN single point with band energies, 8 runs (8 atoms, 280 k-points): from 16 s (bands at 131 k-points) to 49 s (bands at 1,199 k-points) on 16 vCPUs (AMD EPYC), summing to 3.8 min.", "BoltzTraP2, band interpolation and Boltzmann transport, 4 runs (8 atoms): from 3 s (6 bands, 131 irreducible k-points) to 24 s (7 bands, 2,398 irreducible k-points) on 4 vCPUs (AMD EPYC), summing to 38 s.", "Together these used 64 vCPU-minutes."]}}